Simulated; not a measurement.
{"formula": "KSr2AtO6", "space_group": "R-3", "property": "effective masses", "method": {"name": "r²SCAN without spin–orbit coupling or phonons, as the bare bands' conductivity masses, averaged over each edge's carriers at 300 K", "program": "The DFT code and BoltzTraP2 26.3.1"}, "notes": ["A carrier's mass is the harmonic mean over directions.", "The distance to the next band is the least at one k-point, among the states within 0.1 eV of the edge.", "Spin–orbit coupling on its heavy atoms can change the masses markedly.", "Coordinates of k are in the reciprocal axes of the conventional cell.", "The remaining notes are on the crystal's structure and ground state.", "Nearly all the compounds of At from which the hull is built are copies of like elements' compounds, so a missing competing phase is likelier than usual.", "Spin–orbit coupling, left out unless a result names it, is strong in At. In our r²SCAN tests it raised four astatides' formation energies by 0.2 eV per At atom, lowered KAtF₄'s by as much, and narrowed the astatides' gaps by up to 0.9 eV.", "The gap in r²SCAN is typically 20 to 30% too narrow, by our tests."], "caution": "Some of these results are doubtful; see the notes after them.", "values": {"electron_mass_mₑ": 0.86, "electron_masses_by_direction_mₑ": {"in the ab plane": 0.93, "along c": 0.74}, "electron_density_of_states_mass_mₑ": 0.81, "effective_density_of_conduction_states_at_300_K_per_cm3": 1.8e+19, "conduction_bottom_at": "Γ", "distance_to_the_next_conduction_band_eV": 3.69, "hole_mass_mₑ": 3.7, "hole_masses_by_direction_mₑ": {"in the ab plane": 3.3, "along c": 5.2}, "hole_density_of_states_mass_mₑ": 7.2, "effective_density_of_valence_states_at_300_K_per_cm3": 4.8e+20, "valence_top_at": "zone-boundary point k = (0.5, 0, 0.5)", "distance_to_the_next_valence_band_eV": 0.09}, "structure": {"cell": {"a": 6.274, "c": 14.592}, "sites": [["K", "3a", 0, 0, 0], ["Sr", "6c", 0, 0, 0.2679], ["At", "3b", 0, 0, 0.5], ["O", "18f", 0.0226, 0.2668, 0.5807]], "relaxed_in": "r²SCAN", "starting_structure": "a guess, made by putting other elements into another crystal's structure, with its cell estimated from like compounds, by learned potentials and a fit to DFT's volumes"}, "ground_state": {"method": "r²SCAN", "program": "dft", "energy_above_hull_meV_per_atom": 0, "magnetic_order": "none"}, "notes_on_the_results": {"on_the_method": {"known_error": "We have no test on bands as narrow as its holes', whose masses depend strongly on the functional, and whose real carriers often hop as small polarons, while in our tests the electrons' masses of 12 semiconductors were 8% off HSE06's."}}, "run_times": {"this_property": ["r²SCAN single point with band energies, 2 runs (10 atoms, 4×4×4 k-mesh): 10 s (bands at 90 k-points) and 12 s (bands at 60 k-points) on 4 vCPUs.", "r²SCAN single point with band energies, 3 runs (10 atoms, 4×4×4 k-mesh): from 9 s (bands at 293 k-points) to 18 s (bands at 320 k-points) on 16 vCPUs (Intel Xeon), summing to 42 s.", "BoltzTraP2, band interpolation and Boltzmann transport (10 atoms, 4 bands, 403 irreducible k-points): 5 s on 4 vCPUs (AMD EPYC).", "Together these used 13 vCPU-minutes."]}}